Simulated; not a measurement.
{"property": "nucleation of a metal on a surface: a small cluster, flat against heaped", "metal": "Ag", "atoms": 3, "substrate": "Ag(111)", "series": ["Ag clusters on Ag(111), by the number of atoms", "Clusters of 3 atoms on Ag(111), by the metal", "Clusters of 3 Ag atoms, by the substrate"], "slab": "The slab was cut from the bulk crystal, and its lowest 32 atoms are held. Its cell has 64 atoms.", "method": "Plane-wave PAW DFT, with a dipole correction, a 3×3 k-mesh and 0.15 eV of Gaussian smearing, from which the energies are extrapolated to none. r²SCAN+rVV10 (cutoff 450 eV) chose the structures. RPBE (420 eV) and PBEsol (420 eV) relaxed those again wherever they give a value, with no wider search. Each of these has its own lattice constant. In the DFT code each final energy had a search for lower electronic states with collinear spins, which doesn't try every magnetic order. There is no spin–orbit, zero-point or thermal term, and no vibrations were calculated. The free atom is in each method's lowest state, which needn't be the real atom's.", "search": "The learned potentials PET-MAD-S v1.6.0 and PET-OMat-S v1.0.0 (with D3) relaxed 200 random, grown and altered starts, and any that split or came within 4.3 Å of its periodic image was dropped. r²SCAN+rVV10 at 450 eV on a 2×2 k-mesh shifted off Γ began to relax 11 of their low structures, and went on with 6, of which 4 had the full settings. A potential also chose some of the relaxations' steps, but every structure here ends on DFT's own forces (at most 0.06 eV/Å, or 0.08 in the other relaxed methods).", "definitions": "A cluster is heaped if an atom sits on top of others, or stands over 1.2 Å above one and clearly further from the slab, so an upright one counts. Any other is called flat, and can be tilted, puckered or even three-dimensional. Either may be a saddle. One under which a bond of the slab has parted counts apart, as reacted. Reactions, alloying and defects weren't searched for. But for their difference, the energies are of the lower of flat and heaped, and a positive binding is a gain.", "known_errors": "This method missed our own marks against measurements. In r²SCAN+rVV10, dimers' binding on metals had a median error of 47% (0.09 eV; always guessing the measured median gives 34%), too strong in 6 of 14, with the right sign in 10 of 11 changes over 0.1 eV. Lone atoms' binding, nearly all on metals, had a median error of 26% (0.53 eV; always guessing the measured median gives 15%), too strong in 21 of 26, with the right sign in 48 of 62 changes over 0.1 eV. Whether the flat cluster of six is the lower gave the observed wetting in 50 of 59 pairs, and wrongly said 'wets' in 9 and 'does not wet' in 0, while guessing that metals alone are wetted gets 50. No nitride, silica or passivated face was among these. A search of twice the effort from another seed, on 25 random pairs of this sort, ended over 0.1 eV lower for 8 of 129 structures and as much higher for 1 (by at most 1.2 eV, or 11% of that one's binding against free atoms). It found 6 forms that the first hadn't, and missed 3. With a denser mesh (and a metal one layer thicker) or a wider sheet, the binding per atom of 12 clusters of four against free atoms moved by at most 0.09 eV (2%). Heaped less flat moved by at most 0.11 eV (10% of its mean size), but for one case whose new search missed the lowest heap, by 2.0 eV.", "energies_eV": {"heaped less flat, for the whole cluster (positive if flat is lower)": {"r²SCAN+rVV10": 0.81, "RPBE": 0.32, "PBEsol": 0.75}, "binding per atom, against lone adatoms": {"r²SCAN+rVV10": 0.16, "RPBE": 0.07, "PBEsol": 0.15}, "binding of the last atom, against a lone adatom": {"r²SCAN+rVV10": 0.33, "RPBE": 0.16, "PBEsol": 0.3}, "energy per atom over the bulk metal": {"r²SCAN+rVV10": 0.62, "RPBE": 0.4, "PBEsol": 0.6}, "binding per atom, against free atoms": {"r²SCAN+rVV10": 2.55, "RPBE": 1.61, "PBEsol": 2.49}}, "agreement_on_the_sign": {"heaped less flat, for the whole cluster (positive if flat is lower)": "all 3 methods agree", "binding per atom, against lone adatoms": "all 3 methods agree"}, "structures_in_r²SCAN+rVV10": {"surface_cell_ang": [[11.53, 0.0], [5.77, 9.99]], "flat": {"shape": "planar", "raised_atoms": 0, "distances_between_neighbours_ang": [2.81, 2.81, 2.81], "each_atom's_nearest_in_the_slab_ang": ["Ag 2.76, Ag 2.76, Ag 2.77", "Ag 2.76, Ag 2.76, Ag 2.77", "Ag 2.76, Ag 2.76, Ag 2.77"], "heights_over_the_clean_slab's_highest_atom_but_H_ang": [2.15, 2.15, 2.15], "largest_move_of_a_slab_atom_but_H_ang": 0.08, "bader_charge_e": 0.02, "atoms'_Hirshfeld_moments_muB": [0.0, 0.0, 0.0], "moment_of_the_cell_muB": 0.0, "work_function_eV": 4.11, "binding_within_the_cluster_lifted_off_and_frozen_eV": 2.7, "binding_of_that_frozen_cluster_to_the_slab_eV": 4.96, "distance_to_its_periodic_image_ang": 8.7, "atoms_from_its_middle_ang": ["Ag 1.41 -0.81 0.00", "Ag 0.00 1.62 0.00", "Ag -1.41 -0.81 0.00"], "nearest_slab_atoms_ang": ["Ag 0.00 -1.73 -2.19", "Ag -1.50 0.86 -2.19", "Ag 1.50 0.86 -2.19", "Ag -2.92 -1.68 -2.15", "Ag 2.92 -1.68 -2.15", "Ag 0.00 3.37 -2.15"]}, "heaped": {"shape": "planar", "raised_atoms": 1, "distances_between_neighbours_ang": [2.66, 2.66, 2.81], "each_atom's_nearest_in_the_slab_ang": ["Ag 2.75, Ag 2.77, Ag 2.77", "Ag 2.75, Ag 2.77, Ag 2.77", "Ag 4.62"], "heights_over_the_clean_slab's_highest_atom_but_H_ang": [2.15, 2.15, 4.36], "largest_move_of_a_slab_atom_but_H_ang": 0.09, "bader_charge_e": 0.03, "atoms'_Hirshfeld_moments_muB": [0.0, 0.0, 0.0], "moment_of_the_cell_muB": 0.0, "work_function_eV": 4.17, "binding_within_the_cluster_lifted_off_and_frozen_eV": 2.87, "binding_of_that_frozen_cluster_to_the_slab_eV": 3.99, "distance_to_its_periodic_image_ang": 8.7, "atoms_from_its_middle_ang": ["Ag 1.41 -0.16 -0.74", "Ag -1.41 -0.16 -0.74", "Ag 0.00 0.31 1.47"], "nearest_slab_atoms_ang": ["Ag -2.91 -0.97 -2.89", "Ag 2.92 -0.97 -2.89", "Ag 0.00 -1.00 -2.96", "Ag -1.45 1.57 -2.90", "Ag 1.46 1.57 -2.90"]}}, "lone_adatom": {"binding_against_the_free_atom_eV": {"r²SCAN+rVV10": 2.4, "RPBE": 1.54, "PBEsol": 2.34}, "in_r²SCAN+rVV10": {"each_atom's_nearest_in_the_slab_ang": ["Ag 2.71, Ag 2.71, Ag 2.71"], "heights_over_the_clean_slab's_highest_atom_but_H_ang": [2.09], "largest_move_of_a_slab_atom_but_H_ang": 0.05, "bader_charge_e": 0.02, "atoms'_Hirshfeld_moments_muB": [0.0], "moment_of_the_cell_muB": 0.0, "work_function_eV": 4.22}}, "free_atom's_unpaired_electrons": {"r²SCAN+rVV10": 1.0, "RPBE": 1.0, "PBEsol": 1.0}, "bulk_metal_cohesive_energy_eV": {"r²SCAN+rVV10": 3.17, "RPBE": 2.02, "PBEsol": 3.09}, "clean_slab_in_r²SCAN+rVV10": {"work_function_eV": 4.53}, "other_runs": "Those of the lone adatom, the clean slab and the other references are in this pair's record of two atoms, and each smaller cluster's in its own.", "run_times": ["search for a cluster's structures on the learned potential PET-MAD-S v1.6.0 (67 atoms): 303 s on 8 vCPUs (AMD EPYC).", "search for a cluster's structures on the learned potential PET-OMat-S v1.0.0 (67 atoms): 113 s on 8 vCPUs (Intel Xeon).", "r²SCAN+rVV10 points of a first look at a cluster (first steps chosen on PET-MAD-S v1.6.0, corrected to them), in the DFT code, 5 runs (67 atoms): 61 to 149 s each on 8 vCPUs (AMD EPYC, Intel Xeon).", "r²SCAN+rVV10 points of a first look at a cluster (first steps chosen on PET-OMat-S v1.0.0, corrected to them), in the DFT code, 6 runs (67 atoms): 99 to 277 s each on 8 vCPUs (AMD EPYC, AMD EPYC 9755, Intel Xeon).", "r²SCAN+rVV10 points that relax a cluster, with the search for lower states (first steps chosen on PET-MAD-S v1.6.0, corrected to them), in the DFT code, 4 runs (67 atoms): 294 to 2,246 s each on 16 vCPUs (AMD EPYC, AMD EPYC 9755, Intel Xeon).", "RPBE points that relax a cluster, with the search for lower states (first steps chosen on PET-MAD-S v1.6.0, corrected to them), in the DFT code, 2 runs (67 atoms): 321 to 372 s each on 16 vCPUs (AMD EPYC, Intel Xeon).", "PBEsol points that relax a cluster, with the search for lower states (first steps chosen on PET-MAD-S v1.6.0, corrected to them), in the DFT code, 2 runs (67 atoms): 313 to 351 s each on 16 vCPUs (AMD EPYC, Intel Xeon).", "r²SCAN+rVV10 single points of a cluster lifted off its slab, with the search for lower states, in the DFT code, 2 runs (3 atoms): 114 to 202 s each on 8 vCPUs (Intel Xeon)."]}